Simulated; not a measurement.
{"reaction": "Sc(Me-amd)3 + H2O2 → Sc(Me-amd)2(OOH) + HMe-amd", "what": "Protolysis in the gas: the OOH of H2O2 takes the place of Me-amd on Sc, and that leaves with its H.", "abbreviations": {"HMe-amd": "N,N'-dimethylacetamidine, C4H10N2", "Me-amd": "N,N'-dimethylacetamidinate, C4H9N2"}, "about": "One reaction of two uncharged molecules in the gas. The first is a precursor for atomic layer or chemical vapour deposition, a fragment of one or the product of its earlier exchanges, and the other a co-reactant, etchant, by-product or radical that it may meet. Such reactions run where doses overlap, and are only analogues of those on a surface. The reaction was listed by rule, so the same pair may react faster in another way, and its molecules may never have been made. Each is taken as a monomer, though some, such as BH3 and many of Al's, dimerise. Formulas show which atoms are joined, and no multiple bonds.", "method": {"program": "PySCF 2.15.1, in Gaussian basis sets with density fitting. Elements beyond Kr have scalar-relativistic core potentials, and lighter ones no relativity.", "search": "The learned potential OrbMol-v2 searched each molecule's shapes, conformers and spins. It sought the path from random guesses with the bonds half made, and by drawing the free molecules together, and followed each saddle down on both sides. Isomers of one complex are taken to interconvert freely.", "structures": "The lowest few forms of each molecule and the lowest path's saddles were relaxed in ωB97X-D3(BJ), in def2-TZVP with def2-SVP on C and H. So were that path's intermediates, and the reactants' complex and the deepest one where the potential binds them by over 34 kJ/mol, in one whole spin. That functional also gave the harmonic vibrations (by finite differences), the dipoles, the Mayer bond orders and the Hirshfeld charges, whose free atoms are spherical, spin-restricted Hartree–Fock ones.", "energies": "Single points on those structures in def2-TZVPD, with no counterpoise correction. ωB97M-V is the main method, and each molecule has the spin that is lowest in it. Open shells are unrestricted, and so is a singlet saddle, pair's complex or molecule with a partly filled d shell, where ωB97X-D3(BJ) finds that lower. Those states were tested for stability only in that functional, from which the others start. The d⁰ molecules of Cr, Ru and Os were tested too, unless a doubt says otherwise, but are taken as open shells only where all four functionals prefer that by 8 kJ/mol or more, since exact exchange favours it. Other singlet molecules are restricted and untested. r²SCAN has no exact exchange, and usually puts barriers too low. Spin–orbit coupling is left out, but for the levels of free O, OH and halogen atoms, which are from separate first-order PBE0 runs in our DFT code.", "thermal_terms": "Ideal gases at 1 bar, of rigid rotors with unscaled harmonic vibrations, each in one conformer. The entropy of modes under about 100 cm⁻¹ is damped by Grimme's formula. All the methods share these terms.", "rates": "Transition-state theory from the free reactants over each saddle, with Eckart's tunnelling. That is in series with their meeting, as hard spheres 5 Å across, and with the products' parting, by detailed balance with such a meeting (or for a single product, with its falling apart at kT/h). They're forward rates, in the limit of high pressure, with any complex in a steady state. An error of 10 kJ/mol changes one eightfold at 300 °C. The shared entropies' error can be tenfold too, and isn't in the spread."}, "known_errors": ["Against measurements on small molecules, ωB97M-V missed three of our five marks. Its reaction enthalpies are off by 7 kJ/mol on average (8%) in 27 cases with no transition metal, which passed, and by 20 (24%) in 14 with one, which missed. Its 16 rates of abstraction are off threefold on average, which passed. Its 12 other rates are off twentyfold, and their changes between like cases by 106%, which missed. The worst are its only two of transition metals: Ti(NMe2)4 with NH3 is ten million times too slow, for no known reason, and Fe(CO)4 with H2, which changes spin, 20,000 times too fast. Its 20 activation energies are off by 7 kJ/mol (42%), which missed. In that order CCSD(T), which lacks that Ti case, is off by 6%, 16%, elevenfold, eightfold and 21%. Four more cases have no calculated rate. Nearly all the rates are of silanes and germanes, and none is of Mo, W, Ru, Rh or Ir, nor of an exchange between centres, a silylation, an addition to an oxo or a transfer of O.", "In 47 random cases with a rate, most of them small, a separate search from other random starts gave one over ten times higher in 1 (2%), by 300,000 times, and over ten times lower in 2.", "DFT refines only the potential's lowest saddle for a stage, unless that fails. "], "molecules": {"Sc(Me-amd)3": {"spin": "singlet", "reacting_bonds": ["Sc–N 2.18 Å, order 0.49; summed over that group's 2 donor atoms, 0.99"], "charges_e": ["Sc +0.50"], "dipole_D": 1.21, "symmetry_number": 3}, "H2O2": {"spin": "singlet", "reacting_bonds": ["H–O 0.97 Å, order 0.98"], "dipole_D": 1.85, "symmetry_number": 2}, "Sc(Me-amd)2(OOH)": {"spin": "singlet", "reacting_bonds": ["Sc–O 2.00 Å, order 0.73; summed over that group's 2 donor atoms, 1.14"], "charges_e": ["Sc +0.53"], "dipole_D": 3.8, "symmetry_number": 1}, "HMe-amd": {"spin": "singlet", "reacting_bonds": ["H–N 1.00 Å, order 0.97"], "dipole_D": 2.53, "symmetry_number": 1}}, "reaction_enthalpy_at_298_K_kJ_mol": {"ωB97M-V": -14.2, "PW6B95-D3(BJ)": -17.1, "PBE0-D3(BJ)": -13.1, "r²SCAN-D4": -22.1, "range": "9.0 kJ/mol, 54% of their mean size", "signs": "agree"}, "of_which_zero_point_kJ_mol": 4.9, "reaction_entropy_at_298_K_J_mol_K": 31.9, "ωB97M-V_reaction_free_energy_at_1_bar_kJ_mol": {"100 °C": -26.8, "200 °C": -31.0, "300 °C": -35.3, "400 °C": -39.8}, "paths": [{"whole_spin": "singlet", "tries": 216, "path": "The lowest found. A lower one may exist.", "stages": [{"saddle_between": "the reactants' complex and the products' complex, by descents on the potential, whose saddle is like this one", "imaginary_mode_cm-1": "423i", "enthalpy_over_the_free_reactants_at_298_K_kJ_mol": {"ωB97M-V": -58.2, "PW6B95-D3(BJ)": -56.9, "PBE0-D3(BJ)": -57.4, "r²SCAN-D4": -75.3, "range": "18.4 kJ/mol, 30% of their mean size", "signs": "agree"}, "of_which_zero_point_kJ_mol": 1.5, "entropy_at_298_K_J_mol_K": -199.8, "parting": ["Sc–N 2.19 Å, order 0.50; summed over that group's 2 donor atoms, 0.79", "H–O 1.14 Å, order 0.65"], "forming": ["Sc–O 2.30 Å, order 0.38; summed over that group's 2 donor atoms, 0.75", "H–N 1.38 Å, order 0.28"], "charge_on_the_first_reactants_atoms_e": 0.03, "structure_Å": "Sc 0.00 0.00 0.00; C -0.59 3.31 0.82; H -1.17 3.81 0.02; H 0.48 3.51 0.63; H -0.84 3.80 1.78; N -0.80 1.88 0.86; C -1.97 1.35 1.13; C -3.23 2.16 1.32; H -3.98 1.62 1.90; H -3.01 3.11 1.82; H -3.66 2.39 0.33; N -1.96 0.01 1.15; C -3.20 -0.73 1.05; H -3.81 -0.43 0.17; H -3.83 -0.64 1.95; H -2.96 -1.80 0.92; C 1.68 2.09 -1.94; H 1.43 1.71 -2.95; H 0.92 2.83 -1.67; H 2.65 2.62 -2.00; N 1.68 1.04 -0.94; C 2.45 -0.02 -1.06; C 3.35 -0.28 -2.24; H 2.82 -0.93 -2.95; H 3.62 0.64 -2.75; H 4.27 -0.80 -1.93; N 2.31 -0.93 -0.08; C 2.84 -2.27 -0.23; H 3.94 -2.30 -0.24; H 2.50 -2.87 0.64; H 2.47 -2.77 -1.14; C -0.73 -3.11 -1.22; H -0.02 -3.51 -0.47; H -0.50 -3.61 -2.18; H -1.74 -3.44 -0.91; N -0.58 -1.68 -1.28; C -1.42 -0.92 -1.98; C -2.54 -1.51 -2.80; H -2.19 -2.38 -3.37; H -2.97 -0.78 -3.49; H -3.34 -1.87 -2.13; N -1.21 0.37 -1.83; C -2.11 1.37 -2.36; H -1.79 2.36 -2.02; H -2.12 1.39 -3.47; H -3.16 1.23 -2.02; O 1.12 -0.30 1.99; H 1.85 -0.56 1.17; O 0.27 -1.45 1.80; H -0.61 -1.07 2.07"}], "lowest_complexes_found": [{"what": "the products' complex", "enthalpy_over_the_free_reactants_at_298_K_kJ_mol": {"ωB97M-V": -118.6, "PW6B95-D3(BJ)": -116.9, "PBE0-D3(BJ)": -112.7, "r²SCAN-D4": -126.5, "range": "13.8 kJ/mol, 12% of their mean size", "signs": "agree"}, "entropy_at_298_K_J_mol_K": -185.7, "parting": ["Sc–N 2.27 Å, order 0.36; summed over that group's 2 donor atoms, 0.39", "H–O 1.77 Å, order 0.11"], "forming": ["Sc–O 2.05 Å, order 0.63; summed over that group's 2 donor atoms, 1.02", "H–N 1.03 Å, order 0.89"], "charge_on_the_first_reactants_atoms_e": 0.12}, {"what": "the reactants' complex", "enthalpy_over_the_free_reactants_at_298_K_kJ_mol": {"ωB97M-V": -60.0, "PW6B95-D3(BJ)": -55.9, "PBE0-D3(BJ)": -55.4, "r²SCAN-D4": -65.1, "range": "9.7 kJ/mol, 16% of their mean size", "signs": "agree"}, "entropy_at_298_K_J_mol_K": -182.4, "parting": ["Sc–N 2.20 Å, order 0.49; summed over that group's 2 donor atoms, 0.89", "H–O 1.01 Å, order 0.89"], "forming": ["Sc–O 2.35 Å, order 0.35; summed over that group's 2 donor atoms, 0.41", "H–N 1.68 Å, order 0.07"], "charge_on_the_first_reactants_atoms_e": -0.05}]}], "rates": {"°C": [100, 200, 300, 400], "log10_rate_constant_cm3_per_molecule_and_s": {"ωB97M-V": [-9.5, -10.2, -11.1, -11.7], "PW6B95-D3(BJ)": [-9.5, -10.4, -11.2, -11.8], "PBE0-D3(BJ)": [-9.5, -10.3, -11.2, -11.8], "r²SCAN-D4": [-9.4, -9.4, -9.7, -10.4], "range": [0.1, 1.0, 1.5, 1.4]}, "ωB97M-V_log10_chance_per_collision": [-0.1, -0.9, -1.8, -2.5], "ωB97M-V_limited_at_300_°C_by": "a saddle", "ωB97M-V_tunnelling_factor_at_the_highest_saddle": [1.0, 1.0, 1.0, 1.0]}, "doubts": ["Some of these results are doubtful; see the notes after them."], "notes_on_the_results": {"doubts": ["Its highest saddle lies below the free reactants in electronic energy, where transition-state theory overstates the rate. No barrier was sought on the way into the complex before it."]}, "run_times": ["search over shapes, conformers and spins, with the learned potential OrbMol-v2, 2 runs (34 to 46 atoms): 154 to 242 s each on 16 vCPUs (AMD EPYC).", "ωB97X-D3(BJ) relaxations and vibrations, and single points in four functionals, in PySCF, 2 runs (34 to 46 atoms): 5,312 to 16,553 s each on 32 vCPUs (AMD EPYC).", "search over shapes, conformers and spins, with the learned potential OrbMol-v2, 2 runs (4 to 16 atoms): 14 to 56 s each on 4 vCPUs (AMD EPYC).", "ωB97X-D3(BJ) relaxations and vibrations, and single points in four functionals, in PySCF (4 atoms): 23 s on 4 vCPUs (AMD EPYC).", "ωB97X-D3(BJ) relaxations and vibrations, and single points in four functionals, in PySCF (16 atoms): 518 s on 8 vCPUs (Intel Xeon).", "search for a reaction's path, with the learned potential OrbMol-v2 (50 atoms): 5,508 s on 16 vCPUs (AMD EPYC).", "ωB97X-D3(BJ) saddle search and vibrations, and single points in four functionals, in PySCF (50 atoms): 21,998 s on 32 vCPUs (AMD EPYC).", "ωB97X-D3(BJ) relaxation of a complex, its vibrations, and single points in four functionals, in PySCF, 2 runs (50 atoms): 23,816 to 29,606 s each on 32 vCPUs (AMD EPYC).", "search for a reaction's path, with the learned potential OrbMol-v2 (50 atoms): 1,650 s on 32 vCPUs (Intel Xeon)."]}